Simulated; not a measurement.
{"material": "amorphous Mg₅₃Si₄₇ oxynitride with 11% N", "family": "silicate, aluminate and oxynitride glasses", "design": {"Al": 0, "Mg": 53, "Sr": 0, "La": 0, "Y": 0, "Sc": 0, "Ta": 0, "Ti": 0, "nitrogen": 11}, "nominal_atomic_percent": {"Mg": 22.14, "Si": 19.64, "O": 51.81, "N": 6.4}, "method": "One small cell of this glass, which a learned potential quenched from the melt. r²SCAN in the DFT code relaxed the atoms without spin, in a cell whose volume the potential had set, and HSE06 was run on the result. A gap lies between a cell's highest filled and lowest empty levels at Γ, so tail and defect states count. The formation energy is from the elements' crystals and O₂ and N₂ molecules, with no correction. The quench is many orders of magnitude faster than any real melt's, and the glass has no hydrogen or pores, so a deposited film may be denser or lighter. This composition may crystallise, unmix or lose nitrogen when it is really melted.", "check_against_measurements": "None of these values has been checked against measurements.", "atoms_in_the_cell": {"Mg": 18, "N": 6, "O": 41, "Si": 16}, "shows_crystalline_order": false, "formation_energy_ev_per_atom": -2.678, "r2scan_gap_ev": 3.384, "hse06_gap_ev": 4.305, "relaxation": {"converged": true, "steps": 10, "energy_change_ev": -0.089, "largest_force_left_ev_per_angstrom": 0.042}, "structure_from_the_learned_potential": {"cubic_cell_side_angstrom": 9.963, "positions_angstrom": {"Mg": [[4.172, 0.483, 9.915], [3.67, 5.27, 6.834], [9.283, 0.833, 1.955], [5.888, 8.209, 1.673], [5.076, 7.205, 8.593], [6.804, 9.703, 4.08], [1.783, 4.142, 4.561], [9.424, 0.351, 5.335], [8.998, 7.73, 9.452], [1.773, 7.543, 5.28], [0.955, 9.372, 7.475], [6.878, 9.944, 8.428], [7.635, 6.104, 3.625], [7.588, 3.36, 2.458], [9.749, 5.348, 1.688], [1.413, 9.549, 0.349], [4.199, 5.838, 3.461], [3.449, 2.443, 7.841]], "N": [[5.156, 0.234, 3.028], [3.996, 4.629, 1.547], [7.326, 4.426, 6.707], [9.816, 3.056, 8.432], [6.178, 4.374, 9.514], [7.091, 2.016, 8.169]], "O": [[7.388, 8.154, 2.935], [9.528, 6.803, 3.034], [9.575, 9.57, 3.518], [7.64, 9.446, 5.744], [4.882, 3.619, 7.265], [2.25, 3.798, 7.162], [0.077, 4.381, 5.988], [9.897, 8.173, 6.164], [4.248, 7.723, 2.777], [1.646, 6.072, 0.685], [5.352, 6.393, 6.91], [0.516, 1.258, 0.533], [1.425, 4.604, 2.689], [8.749, 2.191, 6.02], [2.662, 0.363, 8.543], [2.788, 5.827, 5.025], [5.836, 2.667, 1.675], [7.548, 1.255, 2.699], [8.271, 4.119, 4.115], [9.193, 3.324, 1.27], [2.727, 9.554, 4.103], [7.094, 5.209, 1.968], [1.235, 0.683, 5.938], [1.711, 3.595, 0.265], [1.034, 8.052, 9.077], [4.944, 9.22, 8.205], [0.764, 5.699, 8.135], [7.709, 6.792, 5.616], [3.269, 6.428, 8.576], [6.109, 0.121, 0.577], [9.328, 8.824, 1.14], [7.778, 8.105, 7.978], [8.615, 5.949, 0.089], [2.544, 2.362, 4.371], [2.714, 8.418, 6.739], [5.863, 5.524, 4.486], [3.058, 9.618, 1.374], [9.233, 0.398, 7.944], [3.796, 0.849, 6.267], [6.203, 7.031, 0.203], [4.227, 2.42, 9.687]], "Si": [[7.045, 5.621, 0.394], [0.742, 4.201, 7.507], [6.094, 1.072, 1.932], [1.766, 6.575, 9.084], [0.289, 2.803, 0.139], [4.953, 3.605, 0.585], [8.707, 1.906, 7.721], [8.52, 3.795, 5.652], [3.743, 9.283, 2.83], [6.449, 5.729, 5.976], [2.343, 4.66, 1.361], [9.028, 8.285, 2.667], [6.366, 3.542, 7.933], [8.281, 8.102, 6.429], [2.559, 0.962, 5.086], [3.588, 9.587, 7.367]]}}, "structure_relaxed_by_dft": {"cubic_cell_side_angstrom": 9.963, "positions_angstrom": {"Mg": [[4.106, 0.496, 9.906], [3.684, 5.237, 6.851], [9.284, 0.997, 1.98], [5.888, 8.223, 1.685], [5.074, 7.194, 8.599], [6.74, 9.74, 4.106], [1.8, 4.117, 4.571], [9.453, 0.343, 5.348], [8.998, 7.69, 9.424], [1.796, 7.488, 5.327], [1.002, 9.421, 7.496], [6.862, 9.955, 8.449], [7.64, 6.14, 3.642], [7.554, 3.383, 2.469], [9.731, 5.363, 1.713], [1.286, 9.418, 0.517], [4.209, 5.829, 3.474], [3.429, 2.436, 7.86]], "N": [[5.114, 0.221, 2.997], [3.974, 4.652, 1.557], [7.303, 4.408, 6.699], [9.828, 3.041, 8.439], [6.158, 4.389, 9.516], [7.099, 2.016, 8.184]], "O": [[7.38, 8.205, 2.958], [9.509, 6.854, 3.032], [9.587, 9.642, 3.478], [7.661, 9.449, 5.723], [4.873, 3.586, 7.271], [2.254, 3.79, 7.145], [0.081, 4.388, 6.002], [9.913, 8.2, 6.171], [4.255, 7.701, 2.788], [1.628, 6.095, 0.705], [5.356, 6.365, 6.926], [0.56, 1.222, 0.515], [1.406, 4.615, 2.699], [8.757, 2.194, 6.03], [2.729, 0.459, 8.424], [2.814, 5.791, 5.029], [5.832, 2.69, 1.673], [7.502, 1.253, 2.721], [8.314, 4.114, 4.114], [9.203, 3.213, 1.309], [2.673, 9.515, 4.057], [7.145, 5.241, 1.968], [1.269, 0.69, 5.931], [1.696, 3.616, 0.272], [1.046, 8.054, 9.073], [4.96, 9.208, 8.173], [0.769, 5.692, 8.155], [7.722, 6.8, 5.632], [3.275, 6.391, 8.6], [6.074, 0.149, 0.563], [9.305, 8.811, 1.123], [7.782, 8.119, 7.973], [8.621, 5.912, 0.063], [2.551, 2.339, 4.311], [2.73, 8.41, 6.749], [5.885, 5.551, 4.483], [3.037, 9.536, 1.343], [9.238, 0.392, 7.919], [3.87, 0.784, 6.136], [6.233, 7.05, 0.206], [4.199, 2.44, 9.706]], "Si": [[7.049, 5.622, 0.385], [0.752, 4.195, 7.519], [6.061, 1.088, 1.927], [1.776, 6.57, 9.097], [0.314, 2.775, 0.139], [4.928, 3.629, 0.591], [8.708, 1.898, 7.731], [8.524, 3.794, 5.661], [3.719, 9.244, 2.813], [6.459, 5.74, 5.982], [2.326, 4.676, 1.374], [9.01, 8.341, 2.669], [6.353, 3.535, 7.942], [8.296, 8.119, 6.432], [2.577, 0.942, 5.032], [3.633, 9.593, 7.3]]}}, "run_times": ["a learned potential's quench at 7 K/ps in LAMMPS, 4 melts to a run, 4 runs (402 atoms): 3,994 to 4,113 s each on 4 vCPUs (AMD EPYC).", "a learned potential's quench of 6 small cells in LAMMPS (81 atoms): 332 s on 4 vCPUs (AMD EPYC).", "r²SCAN relaxation, 6 runs (77 to 81 atoms): 27 to 73 s each on 16 vCPUs (AMD EPYC, Intel Xeon).", "r²SCAN single point, 6 runs (77 to 81 atoms): 6 to 9 s each on 16 vCPUs (AMD EPYC, Intel Xeon).", "HSE06 single point, 6 runs (77 to 81 atoms): 14 to 50 s each on 16 vCPUs (AMD EPYC, Intel Xeon)."]}